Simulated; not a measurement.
{"series": "Selective deposition: TiCl₄ [titanium tetrachloride] on a layer of each inhibitor on bare Ru(0001)", "what_changes": "the inhibitor", "about": "These values are gathered from the members' own records, and the series may have further members that aren't given here. A pair of members is compared in the methods that have both. The methods disagree on it if two put it in opposite orders, each by more than any stated margin, and it's otherwise too close to tell if one is within that margin. Signs are counted likewise. A percentage is null where the mean size is within the margin. Agreement between methods doesn't show that they're right.", "quantities": [{"quantity": "the whole precursor's adsorption energy on the full layer, in eV", "methods_and_checks": ["Plane-wave PAW DFT on slabs in the DFT code. Learned potentials proposed the structures, r²SCAN+rVV10 converged them, and any other method is a single point on those. Energies have no zero-point terms. Each member has the fastest of its searched reactions, by transition-state theory at 250 °C and 10 Pa, so the sort can change along the series. A product can fall back until its by-product leaves, or until a further step uses it up, which is assumed to take a second. An H atom that splits off an arriving molecule on a metal is assumed not to return. The layer is one packing in a small periodic cell, on an ideal slab, and a missing molecule repeats in every cell. A real layer has a range of gaps, and boundaries and dirt, and can spread aside to make room. A co-reactant can also change it, as by hydrolysing a silane's remaining ligands. So these numbers don't say whether a real film grows. No barrier in a layer has been checked against a measurement. Forty cases on layers were searched again, from another seed and with twice the effort. In r²SCAN+rVV10, 76 bound states moved by 0.06 eV on average (5% of the binding), and three were lower by 0.2 to 0.9 eV. 126 reactions' tops moved by 0.15 eV (13% of their mean distance from the gas's level): 12 were lower by 0.2 to 1.3 eV, and 14 higher by 0.2 to 1.0. So the fastest rate at 250 °C moved over a hundredfold on 17 of 75 faces. Both searches share their potentials and their rules for sites, and can miss the same path. These are calculated steps on ideal slabs, and no forecast of whether or where a film grows, even where the methods agree. A rule that we built on such steps called 22 of 50 published cases of selective deposition rightly (44%), where always saying “no selectivity” gets 25."], "members": [{"member": "BuSH [butanethiol]", "r²SCAN+rVV10": -0.66, "rev-vdW-DF2": -0.59, "optB88-vdW": -0.77}, {"member": "Hacac [acetylacetone (enol)]", "r²SCAN+rVV10": -0.81, "rev-vdW-DF2": -0.66, "optB88-vdW": -0.85}, {"member": "SiMe₂(NMe₂)₂ [bis(dimethylamino)dimethylsilane]", "note": "It binds more strongly beyond a barrier to its entry. It's held by a transfer of charge, with no bond, and so this depends on its coverage.", "r²SCAN+rVV10": -1.0, "rev-vdW-DF2": -0.79, "optB88-vdW": -1.0}, {"member": "SiMe₃(NMe₂) [(dimethylamino)trimethylsilane]", "note": "It binds more strongly beyond a barrier to its entry. It's held by a transfer of charge, with no bond, and so this depends on its coverage.", "r²SCAN+rVV10": -0.82, "rev-vdW-DF2": -0.68, "optB88-vdW": -0.86}, {"member": "aniline", "r²SCAN+rVV10": -2.79, "rev-vdW-DF2": -2.26, "optB88-vdW": -2.26}]}, {"quantity": "the energy of the fastest reaction's top on the full layer, from the reactants, in eV", "methods_and_checks": ["Plane-wave PAW DFT on slabs in the DFT code. Learned potentials proposed the structures, r²SCAN+rVV10 converged them, and any other method is a single point on those. Energies have no zero-point terms. Each member has the fastest of its searched reactions, by transition-state theory at 250 °C and 10 Pa, so the sort can change along the series. A product can fall back until its by-product leaves, or until a further step uses it up, which is assumed to take a second. An H atom that splits off an arriving molecule on a metal is assumed not to return. The layer is one packing in a small periodic cell, on an ideal slab, and a missing molecule repeats in every cell. A real layer has a range of gaps, and boundaries and dirt, and can spread aside to make room. A co-reactant can also change it, as by hydrolysing a silane's remaining ligands. So these numbers don't say whether a real film grows. No barrier in a layer has been checked against a measurement. Forty cases on layers were searched again, from another seed and with twice the effort. In r²SCAN+rVV10, 76 bound states moved by 0.06 eV on average (5% of the binding), and three were lower by 0.2 to 0.9 eV. 126 reactions' tops moved by 0.15 eV (13% of their mean distance from the gas's level): 12 were lower by 0.2 to 1.3 eV, and 14 higher by 0.2 to 1.0. So the fastest rate at 250 °C moved over a hundredfold on 17 of 75 faces. Both searches share their potentials and their rules for sites, and can miss the same path. These are calculated steps on ideal slabs, and no forecast of whether or where a film grows, even where the methods agree. A rule that we built on such steps called 22 of 50 published cases of selective deposition rightly (44%), where always saying “no selectivity” gets 25."], "members": [{"member": "BuSH [butanethiol]", "note": "[C₄H₉S]* + TiCl₄ → Cl* + [C₄H₉S]TiCl₃, where the inhibitor's group is in square brackets. Its top is a constrained structure, and no saddle.", "r²SCAN+rVV10": 1.76, "rev-vdW-DF2": 2.18, "optB88-vdW": 1.81}, {"member": "Hacac [acetylacetone (enol)]", "note": "[C₅H₆O₂]H* + TiCl₄ → [C₅H₆O₂]TiCl₃* + HCl, where the inhibitor's group is in square brackets. Its top is a constrained structure, and no saddle.", "r²SCAN+rVV10": -0.54, "rev-vdW-DF2": -0.35, "optB88-vdW": -0.65}, {"member": "SiMe₂(NMe₂)₂ [bis(dimethylamino)dimethylsilane]", "note": "TiCl₄ → TiCl₄*, between the inhibitors. Its top is a constrained structure, and no saddle. Somewhere on its path inhibitors have moved across the face, with no barrier calculated for that. Somewhere on its path other bonds changed too, or an inhibitor was pushed up.", "r²SCAN+rVV10": -0.97, "rev-vdW-DF2": -0.41, "optB88-vdW": -0.62}, {"member": "aniline", "note": "TiCl₄ → TiCl₃* + Cl*.", "r²SCAN+rVV10": -2.76, "rev-vdW-DF2": -2.21, "optB88-vdW": -2.2}]}, {"quantity": "the whole precursor's adsorption energy on the layer with one molecule missing, in eV", "methods_and_checks": ["Plane-wave PAW DFT on slabs in the DFT code. Learned potentials proposed the structures, r²SCAN+rVV10 converged them, and any other method is a single point on those. Energies have no zero-point terms. Each member has the fastest of its searched reactions, by transition-state theory at 250 °C and 10 Pa, so the sort can change along the series. A product can fall back until its by-product leaves, or until a further step uses it up, which is assumed to take a second. An H atom that splits off an arriving molecule on a metal is assumed not to return. The layer is one packing in a small periodic cell, on an ideal slab, and a missing molecule repeats in every cell. A real layer has a range of gaps, and boundaries and dirt, and can spread aside to make room. A co-reactant can also change it, as by hydrolysing a silane's remaining ligands. So these numbers don't say whether a real film grows. No barrier in a layer has been checked against a measurement. Forty cases on layers were searched again, from another seed and with twice the effort. In r²SCAN+rVV10, 76 bound states moved by 0.06 eV on average (5% of the binding), and three were lower by 0.2 to 0.9 eV. 126 reactions' tops moved by 0.15 eV (13% of their mean distance from the gas's level): 12 were lower by 0.2 to 1.3 eV, and 14 higher by 0.2 to 1.0. So the fastest rate at 250 °C moved over a hundredfold on 17 of 75 faces. Both searches share their potentials and their rules for sites, and can miss the same path. These are calculated steps on ideal slabs, and no forecast of whether or where a film grows, even where the methods agree. A rule that we built on such steps called 22 of 50 published cases of selective deposition rightly (44%), where always saying “no selectivity” gets 25."], "members": [{"member": "BuSH [butanethiol]", "note": "It binds more strongly beyond a barrier to its entry. It's held by a transfer of charge, with no bond, and so this depends on its coverage.", "r²SCAN+rVV10": -1.08, "rev-vdW-DF2": -0.84, "optB88-vdW": -1.07}, {"member": "Hacac [acetylacetone (enol)]", "r²SCAN+rVV10": -1.43, "rev-vdW-DF2": -1.14, "optB88-vdW": -1.31}, {"member": "SiMe₂(NMe₂)₂ [bis(dimethylamino)dimethylsilane]", "r²SCAN+rVV10": -3.52, "rev-vdW-DF2": -2.97, "optB88-vdW": -3.05}, {"member": "SiMe₃(NMe₂) [(dimethylamino)trimethylsilane]", "r²SCAN+rVV10": -3.69, "rev-vdW-DF2": -3.12}, {"member": "aniline", "r²SCAN+rVV10": -3.43, "rev-vdW-DF2": -2.9, "optB88-vdW": -2.93}]}, {"quantity": "the energy of the fastest reaction's top on the layer with one molecule missing, from the reactants, in eV", "methods_and_checks": ["Plane-wave PAW DFT on slabs in the DFT code. Learned potentials proposed the structures, r²SCAN+rVV10 converged them, and any other method is a single point on those. Energies have no zero-point terms. Each member has the fastest of its searched reactions, by transition-state theory at 250 °C and 10 Pa, so the sort can change along the series. A product can fall back until its by-product leaves, or until a further step uses it up, which is assumed to take a second. An H atom that splits off an arriving molecule on a metal is assumed not to return. The layer is one packing in a small periodic cell, on an ideal slab, and a missing molecule repeats in every cell. A real layer has a range of gaps, and boundaries and dirt, and can spread aside to make room. A co-reactant can also change it, as by hydrolysing a silane's remaining ligands. So these numbers don't say whether a real film grows. No barrier in a layer has been checked against a measurement. Forty cases on layers were searched again, from another seed and with twice the effort. In r²SCAN+rVV10, 76 bound states moved by 0.06 eV on average (5% of the binding), and three were lower by 0.2 to 0.9 eV. 126 reactions' tops moved by 0.15 eV (13% of their mean distance from the gas's level): 12 were lower by 0.2 to 1.3 eV, and 14 higher by 0.2 to 1.0. So the fastest rate at 250 °C moved over a hundredfold on 17 of 75 faces. Both searches share their potentials and their rules for sites, and can miss the same path. These are calculated steps on ideal slabs, and no forecast of whether or where a film grows, even where the methods agree. A rule that we built on such steps called 22 of 50 published cases of selective deposition rightly (44%), where always saying “no selectivity” gets 25."], "members": [{"member": "BuSH [butanethiol]", "note": "TiCl₄ → TiCl₄*, between the inhibitors. Its top is a constrained structure, and no saddle. Somewhere on its path inhibitors have moved across the face, with no barrier calculated for that.", "r²SCAN+rVV10": -0.33, "rev-vdW-DF2": -0.01, "optB88-vdW": -0.36}, {"member": "Hacac [acetylacetone (enol)]", "note": "TiCl₄ → TiCl₃* + Cl*.", "r²SCAN+rVV10": -2.01, "rev-vdW-DF2": -1.54, "optB88-vdW": -1.55}, {"member": "SiMe₂(NMe₂)₂ [bis(dimethylamino)dimethylsilane]", "note": "TiCl₄ → TiCl₃* + Cl*.", "r²SCAN+rVV10": -3.4, "rev-vdW-DF2": -2.84, "optB88-vdW": -2.9}, {"member": "SiMe₃(NMe₂) [(dimethylamino)trimethylsilane]", "note": "TiCl₄ → TiCl₃* + Cl*.", "rev-vdW-DF2": -2.55, "optB88-vdW": -2.72}, {"member": "aniline", "note": "TiCl₄ → its products* (Ti–Cl parted). It's taken to have no barrier, which DFT didn't test."}]}]}